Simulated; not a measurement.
{"reaction": "CoCl2 + AlH3 → CoHCl + AlH2Cl", "what": "Exchange of ligands in the gas: Cl on Co changes places with H on the Al of AlH3.", "about": "One reaction of two uncharged molecules in the gas. The first is a precursor for atomic layer or chemical vapour deposition, a fragment of one or the product of its earlier exchanges, and the other a co-reactant, etchant, by-product or radical that it may meet. Such reactions run where doses overlap, and are only analogues of those on a surface. The reaction was listed by rule, so the same pair may react faster in another way, and its molecules may never have been made. Each is taken as a monomer, though some, such as BH3 and many of Al's, dimerise. Formulas show which atoms are joined, and no multiple bonds.", "method": {"program": "PySCF 2.15.1, in Gaussian basis sets with density fitting. Elements beyond Kr have scalar-relativistic core potentials, and lighter ones no relativity.", "search": "The learned potential OrbMol-v2 searched each molecule's shapes, conformers and spins. It sought the path from random guesses with the bonds half made, and by drawing the free molecules together, and followed each saddle down on both sides. Isomers of one complex are taken to interconvert freely.", "structures": "The lowest few forms of each molecule and the lowest path's saddles were relaxed in ωB97X-D3(BJ), in def2-TZVP with def2-SVP on C and H. So were that path's intermediates, and the reactants' complex and the deepest one where the potential binds them by over 34 kJ/mol, in one whole spin. That functional also gave the harmonic vibrations (by finite differences), the dipoles, the Mayer bond orders and the Hirshfeld charges, whose free atoms are spherical, spin-restricted Hartree–Fock ones.", "energies": "Single points on those structures in def2-TZVPD, with no counterpoise correction. ωB97M-V is the main method, and each molecule has the spin that is lowest in it. Open shells are unrestricted, and so is a singlet saddle, pair's complex or molecule with a partly filled d shell, where ωB97X-D3(BJ) finds that lower. Those states were tested for stability only in that functional, from which the others start. The d⁰ molecules of Cr, Ru and Os were tested too, unless a doubt says otherwise, but are taken as open shells only where all four functionals prefer that by 8 kJ/mol or more, since exact exchange favours it. Other singlet molecules are restricted and untested. r²SCAN has no exact exchange, and usually puts barriers too low. Spin–orbit coupling is left out, but for the levels of free O, OH and halogen atoms, which are from separate first-order PBE0 runs in our DFT code.", "CCSD(T)": "On restricted Hartree–Fock orbitals with a frozen core, in def2-TZVPP, plus MP2's change on going to def2-QZVPP. It isn't extrapolated to a complete basis. Transition metals' outer s and p shells, and the d shells of Ga to Br and In to I, are correlated in these valence bases with no counterpoise correction, which overbinds their saddles and complexes (by up to 26 kJ/mol, or 39%, in a few tests in MP2).", "thermal_terms": "Ideal gases at 1 bar, of rigid rotors with unscaled harmonic vibrations, each in one conformer. The entropy of modes under about 100 cm⁻¹ is damped by Grimme's formula. All the methods share these terms.", "rates": "Transition-state theory from the free reactants over each saddle, with Eckart's tunnelling. That is in series with their meeting, as hard spheres 5 Å across, and with the products' parting, by detailed balance with such a meeting (or for a single product, with its falling apart at kT/h). They're forward rates, in the limit of high pressure, with any complex in a steady state. An error of 10 kJ/mol changes one eightfold at 300 °C. The shared entropies' error can be tenfold too, and isn't in the spread."}, "known_errors": ["Against measurements on small molecules, ωB97M-V missed three of our five marks. Its reaction enthalpies are off by 7 kJ/mol on average (8%) in 27 cases with no transition metal, which passed, and by 20 (24%) in 14 with one, which missed. Its 16 rates of abstraction are off threefold on average, which passed. Its 12 other rates are off twentyfold, and their changes between like cases by 106%, which missed. The worst are its only two of transition metals: Ti(NMe2)4 with NH3 is ten million times too slow, for no known reason, and Fe(CO)4 with H2, which changes spin, 20,000 times too fast. Its 20 activation energies are off by 7 kJ/mol (42%), which missed. In that order CCSD(T), which lacks that Ti case, is off by 6%, 16%, elevenfold, eightfold and 21%. Four more cases have no calculated rate. Nearly all the rates are of silanes and germanes, and none is of Mo, W, Ru, Rh or Ir, nor of an exchange between centres, a silylation, an addition to an oxo or a transfer of O.", "In 47 random cases with a rate, most of them small, a separate search from other random starts gave one over ten times higher in 1 (2%), by 300,000 times, and over ten times lower in 2.", "DFT refines only the potential's lowest saddle for a stage, unless that fails. "], "molecules": {"CoCl2": {"spin": "quartet", "reacting_bonds": ["Co–Cl 2.09 Å, order 1.13"], "charges_e": ["Co +0.44"], "dipole_D": 0.0, "symmetry_number": 2}, "AlH3": {"spin": "singlet", "reacting_bonds": ["Al–H 1.59 Å, order 0.95"], "charges_e": ["Al +0.49"], "dipole_D": 0.0, "symmetry_number": 6}, "CoHCl": {"spin": "quartet", "reacting_bonds": ["Co–H 1.57 Å, order 0.96"], "charges_e": ["Co +0.47"], "dipole_D": 1.79, "symmetry_number": 1}, "AlH2Cl": {"spin": "singlet", "reacting_bonds": ["Al–Cl 2.10 Å, order 1.18"], "charges_e": ["Al +0.52"], "dipole_D": 1.3, "symmetry_number": 2}}, "reaction_enthalpy_at_298_K_kJ_mol": {"ωB97M-V": -7.1, "PW6B95-D3(BJ)": -6.1, "PBE0-D3(BJ)": -9.3, "r²SCAN-D4": 0.3, "CCSD(T)": -7.1, "range": "9.6 kJ/mol, of values near zero", "signs": "too near zero to tell"}, "of_which_zero_point_kJ_mol": 0.8, "reaction_entropy_at_298_K_J_mol_K": 19.0, "ωB97M-V_reaction_free_energy_at_1_bar_kJ_mol": {"100 °C": -14.7, "200 °C": -17.4, "300 °C": -20.3, "400 °C": -23.3}, "paths": [{"whole_spin": "quartet", "tries": 64, "path": "The lowest found. A lower one may exist.", "stages": [{"no_barrier": "On the potential the free reactants can fall together into an intermediate with both the old and the new bonds with no barrier. ωB97X-D3(BJ) single points at 21 places on that approach, from +1 to -174 kJ/mol over those molecules in their lowest spins, show none over 4 kJ/mol, though one between two of them wouldn't show, and that functional and basis tend to bind more than ωB97M-V does."}, {"no_barrier": "On the potential the free products can fall together into an intermediate with both the old and the new bonds with no barrier. ωB97X-D3(BJ) single points at 21 places on that approach, from +3 to -167 kJ/mol over those molecules in their lowest spins, show none over 4 kJ/mol, though one between two of them wouldn't show, and that functional and basis tend to bind more than ωB97M-V does."}], "lowest_complexes_found": [{"what": "the products' complex", "enthalpy_over_the_free_reactants_at_298_K_kJ_mol": {"ωB97M-V": -154.4, "PW6B95-D3(BJ)": -156.5, "PBE0-D3(BJ)": -159.4, "r²SCAN-D4": -159.0, "range": "5.0 kJ/mol, 3% of their mean size", "signs": "agree"}, "entropy_at_298_K_J_mol_K": -125.3, "parting": ["Co–Cl 2.32 Å, order 0.54", "Al–H 4.63 Å, order 0.00"], "forming": ["Co–H 1.56 Å, order 1.00", "Al–Cl 2.28 Å, order 0.64"], "other_bonds_between_the_two": ["Cl–Al 2.28 Å, order 0.64"], "charge_on_the_first_reactants_atoms_e": 0.12, "spin_on_them": 2.9}]}], "rates": {"no_saddle": "The methods enter only by the reaction's free energy, so their agreement says nothing of the rate's error.", "°C": [100, 200, 300, 400], "log10_rate_constant_cm3_per_molecule_and_s": {"ωB97M-V": [-9.4, -9.3, -9.3, -9.2], "PW6B95-D3(BJ)": [-9.4, -9.3, -9.3, -9.2], "PBE0-D3(BJ)": [-9.4, -9.3, -9.3, -9.2], "r²SCAN-D4": [-9.4, -9.3, -9.3, -9.3], "CCSD(T)": [-9.4, -9.3, -9.3, -9.2], "range": [0.0, 0.0, 0.0, 0.1]}, "ωB97M-V_log10_chance_per_collision": [0.0, 0.0, 0.0, 0.0], "ωB97M-V_limited_at_300_°C_by": "the reactants' meeting, so this is only a ceiling, and the need to line up can make the real rate far lower"}, "doubts": ["Some of these results are doubtful; see the notes after them."], "notes_on_the_results": {"doubts": ["At 100 °C and 1 bar a complex's free energy in ωB97M-V is 93 kJ/mol under both the free reactants' and the products'. So once collisions have cooled it the pair can be held there, and the products may come far more slowly than this rate, which counts only free reactants."]}, "run_times": ["search over shapes, conformers and spins, with the learned potential OrbMol-v2, 4 runs (3 to 4 atoms): 10 to 14 s each on 4 vCPUs (AMD EPYC, Intel Xeon).", "ωB97X-D3(BJ) relaxations and vibrations, and single points in four functionals, in PySCF, 2 runs (3 atoms): 158 to 1,022 s each on 16 vCPUs (AMD EPYC).", "ωB97X-D3(BJ) relaxations and vibrations, and single points in four functionals, in PySCF, 2 runs (4 atoms): 15 to 25 s each on 4 vCPUs (AMD EPYC).", "search for a reaction's path, with the learned potential OrbMol-v2 (7 atoms): 222 s on 16 vCPUs (AMD EPYC).", "ωB97X-D3(BJ) single points along a path, in PySCF, 2 runs (7 atoms): 1,631 to 1,954 s each on 8 vCPUs (AMD EPYC).", "ωB97X-D3(BJ) relaxation of a complex, its vibrations, and single points in four functionals, in PySCF, 2 runs (7 atoms): 484 to 1,400 s each on 8 vCPUs (AMD EPYC, Intel Xeon).", "CCSD(T) in a triple-zeta basis, and MP2 in that and a quadruple-zeta one, in PySCF (3 atoms): 379 s on 8 vCPUs (AMD EPYC).", "CCSD(T) in a triple-zeta basis, and MP2 in that and a quadruple-zeta one, in PySCF, 3 runs (3 to 4 atoms): 7 to 112 s each on 4 vCPUs (AMD EPYC, Intel Xeon)."]}